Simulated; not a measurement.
{"formula": "ScIr2Ga4", "space_group": "R-3m", "property": "Bader charges", "method": {"name": "r²SCAN, with Bader's analysis of the density", "program": "our DFT code", "known_error": "In our tests on over 100 crystals, our DFT code's and VASP's mean charges of an element differed by 0.01 e in the median, and by about 0.3 e at most, in perchlorates, where our DFT code's match a calculation with all the electrons."}, "notes": ["Sites are numbered by element in the order of the structure's list, and are given only where an element's atoms differ by 0.05 e or more.", "A Bader charge is not an oxidation state: in a salt it's usually smaller, and in an alloy it also counts how the atoms share the space.", "Our own script averages the atoms' charges, and gives any maximum of the density on a bond between two like atoms of a non-metal or metalloid to those atoms.", "Electrons between the atoms, as in an electride, count as an atom's unless the density has a maximum there.", "The values leave out spin–orbit coupling."], "values": {"mean_charges_e": {"Sc": 1.56, "Ir": -1.6, "Ga": 0.41}, "charges_of_unlike_sites_e": {"Ga1": 0.5, "Ga2": 0.32}, "mean_basin_volumes_Å3": {"Sc": 9.9, "Ir": 23.0, "Ga": 14.1}}, "structure": {"cell": {"a": 4.316, "c": 20.858}, "sites": [["Sc", "3a", 0, 0, 0], ["Ir", "6c", 0, 0, 0.2549], ["Ga", "6c", 0, 0, 0.1343], ["Ga", "6c", 0, 0, 0.3932]], "relaxed_in": "r²SCAN", "starting_structure": "a guess, made by putting other elements into another crystal's structure, and relaxing or resizing it with learned potentials"}, "ground_state": {"method": "r²SCAN", "program": "our DFT code", "energy_above_hull_meV_per_atom": 5, "magnetic_order": "none"}, "run_times": {"this_property": ["Our DFT code, r²SCAN single point with Bader charges (7 atoms, 864 k-points): 21 s on 4 vCPUs (AMD EPYC)."]}}